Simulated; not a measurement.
{"material": "P4/mmm NbIr(101) on Pnma SnSe(100)", "family": "metals on semiconductors and insulators", "design": {"substrate": "SnSe", "film": "NbIr", "fit": 1}, "method": "One abrupt interface between two stoichiometric slabs in vacuum, at 0 K, with the film strained to the substrate. Indices are on the axes of each space group's standard setting. Each crystal was relaxed beforehand in r²SCAN+rVV10 in VASP. The learned potential PET-MAD ranked its faces and endings, and with D3 chose the arrangement, and but for magnetic metals and some other magnets set the film's thinning and inner displacements and each slab's far face, which DFT holds as they are. r²SCAN+rVV10 in our DFT code (PAW, 480 eV, dipole correction) relaxed up to 6 Å on each side of the interface, and the same atoms of each slab alone, for up to three pairs of endings. The values are those of the pair with the highest work of separation less the cost of its two cuts, which is the potential's less what the bare slabs gain in DFT. Band edges are those of the unstrained bulk crystals in HSE06, plus any spin–orbit shift from r²SCAN in VASP, lined up by the atoms' potentials in each slab's middle, and followed to the interface along any field there.", "check_against_measurements": {"summary": "The barriers were compared with published measurements on 249 pairs, whatever face was measured and with a pair's two barriers related by its measured gap, and were 0.45 eV off for electrons and 0.53 for holes (root mean square), with the largest misses on wide gaps. Their differences between two substrates under one metal beat predicting none, though for electrons only narrowly without the gaps of over 5 eV, but those between two metals on one substrate didn't: they were 0.44 eV off against 0.38, though 70% of those measured at 0.2 eV or more had the right sign. The works were compared with those of 62 pairs, mostly from liquid drops on ceramics or glass and then raised by 28% (the median by which the solid metals' calculated surface energies exceed their liquids' measured surface tensions), and were 0.76 J/m² too high on average, most of all on nitrides, SiC and diamond, and their differences were worse than predicting none (1.04 against 0.54 J/m²). The dipole is unchecked. Where two metals' barriers were calculated to differ by 0.65 eV or more, the measured difference was typically a third of that, so a ranking of metals is the calculation's, and may not hold in real contacts. The 25 electron barriers that were calculated at 0.6 eV or less, with 1.5 eV or more for holes, were 0.5 eV too low on average. About a fifth of the library was added after this comparison: most of its magnets, ordered alloys and semimetals, every crystal of over 24 atoms, and those with Pr, Nd or a noble gas. Eleven electron barriers with those metals, seven of them Cr's, were then 0.77 eV off, or 0.43 without Cr on BN, which was 2.2 eV too low. Three more were stopped unfinished.", "properties": {"electron barrier": {"bar": "missed, with an error in a change of substrate of 0.63 eV, against a bar of 0.40 and 1.31 for predicting no change", "least_change_taken_as_resolved": "0.65 eV"}, "hole barrier": {"bar": "missed, with an error in a change of substrate of 0.80 eV, against a bar of 0.40 and 1.71 for predicting no change", "least_change_taken_as_resolved": "0.8 eV"}}, "failed": {"a barrier's change between two metals on one substrate": "an error of 0.44 eV, against a bar of 0.40 and 0.38 for predicting no change", "work of separation": "an error in a change of 1.04 J/m², against a bar of 0.45 and 0.54 for predicting no change"}}, "known_limit": "Against measurements of liquid metals on crystals with a gap, this method's works of separation did worse than predicting no change. They are those of ideal, clean faces, and can be many times the measured ones, above all on diamond, SiC and nitrides.", "warnings": ["Nothing tests how far the two crystals would react in time, or whether this interface could be grown. Other faces, endings or oxygen contents can give very different values."], "substrate": {"formula": "SnSe", "space_group": "Pnma", "lattice_lengths_A": [11.486, 4.112, 4.608], "face": "(100)", "cells_in_the_ending": 1, "outer_planes_before_relaxing": "Sn, Se at 0.3 Å, Se at 2.7 Å", "on_the_relaxed_bare_face": "each element's outermost atom lies at a depth of 0.0 Å for Sn and 0.3 Å for Se", "hse06_gap_eV": 0.98, "r2scan_rvv10_gap_without_spin_orbit_coupling_eV": 0.84, "spin_orbit_coupling_included": true, "bare_ionisation_energy_eV": 4.72, "bare_electron_affinity_eV": 3.74}, "film": {"formula": "NbIr", "space_group": "P4/mmm", "lattice_lengths_A": [2.853, 2.853, 3.857], "face": "(101)", "cells_in_the_ending": 1, "outer_planes_before_relaxing": "NbIr, NbIr at 2.3 Å", "on_the_relaxed_bare_face": "each element's outermost atom lies at a depth of 0.0 Å for Nb and 0.3 Å for Ir", "note": "The lattice lengths are the unstrained crystal's, and the bare levels the strained film's.", "bare_work_function_eV": 4.35}, "fit": "3 cells of NbIr(101) on 2 of SnSe(100), with [10-1] along [001], in 37.9 Å² and 68 atoms; the film is strained by −3.9% and −4.0% in the plane and +3.3% along its normal", "values": {"electron_barrier_eV": 0.14, "hole_barrier_eV": 0.84, "work_of_separation_J_per_m2": 1.81, "shortest_distance_across_A": 2.64, "interface_dipole_eV": 0.47}, "standard_errors": {}, "definitions": {"electron_barrier_eV": "The substrate's conduction edge less the Fermi level.", "hole_barrier_eV": "The Fermi level less the substrate's valence edge.", "work_of_separation_J_per_m2": "The energy to part the interface into two relaxed slabs, with the film still strained.", "shortest_distance_across_A": "The shortest distance between an atom of the substrate and one of the film.", "interface_dipole_eV": "How far joining raises the film's levels against the substrate's, from where a common vacuum level puts them."}, "search": ["the learned potential PET-MAD, with D3's dispersion, relaxed 32 placings, and has a work of separation of 1.98 J/m² for this one", "SnSe ends, before relaxing and in one cell of its face, in Sn, Se at 0.3 Å, Se at 2.7 Å", "NbIr ends, before relaxing and in one cell of its face, in NbIr, NbIr at 2.3 Å", "NbIr's (101) is (111) on the fcc-like axes that are often used for it"], "other_endings": [], "bonding": "shortest distance across 2.64 Å (Nb–Se, the film's atom first); contacts within 1.17 times their covalent radii and 0.7 Å of both atoms' shortest: Nb–Se 7.9 per nm² at 2.64–2.72 Å, Ir–Sn 5.3 per nm² at 2.74 Å, Nb–Sn 10.6 per nm² at 3.36–3.40 Å", "structure": {"cell_A": [[0.0, 4.608, 0.0], [-8.224, 0.0, 0.0], [0.0, 0.0, 50.4]], "symbols": "Sn Se Se Sn Sn Se Se Sn Sn Se Se Sn Sn Se Se Sn Sn Se Se Sn Sn Se Se Sn Sn Se Se Sn Sn Se Se Sn Nb Ir Nb Ir Nb Ir Nb Ir Nb Ir Nb Ir Nb Ir Nb Ir Nb Ir Nb Ir Nb Ir Nb Ir Nb Ir Nb Ir Nb Ir Nb Ir Nb Ir Nb Ir", "substrate_atoms": 32, "positions_from_the_learned_potential_A": [[-1.04, 4.13, 7.57], [-3.1, 2.27, 7.88], [-1.05, 4.58, 10.27], [-3.1, 1.81, 10.58], [-1.03, 2.87, 13.34], [-3.08, 0.09, 13.67], [-1.03, 2.39, 16.06], [-3.08, 0.56, 16.4], [-1.03, 4.04, 19.08], [-3.08, 2.22, 19.41], [-1.03, 4.52, 21.8], [-3.08, 1.74, 22.14], [-1.01, 3.3, 24.59], [-3.08, 0.38, 25.07], [-1.01, 2.74, 27.86], [-2.9, 0.44, 28.36], [-5.16, 4.13, 7.57], [-7.21, 2.27, 7.88], [-5.16, 4.58, 10.27], [-7.21, 1.81, 10.58], [-5.14, 2.87, 13.34], [-7.2, 0.09, 13.67], [-5.14, 2.39, 16.06], [-7.2, 0.56, 16.4], [-5.14, 4.04, 19.08], [-7.2, 2.22, 19.41], [-5.14, 4.52, 21.8], [-7.2, 1.74, 22.14], [-5.12, 3.31, 24.55], [-7.18, 0.38, 25.07], [-5.13, 2.74, 28.37], [-7.33, 0.45, 28.36], [-3.75, 2.44, 42.83], [-5.12, 0.14, 42.58], [-3.75, 0.14, 40.29], [-5.12, 2.46, 40.53], [-3.75, 1.77, 37.99], [-5.12, 4.08, 37.99], [-3.75, 3.4, 35.62], [-5.12, 1.1, 35.62], [-3.74, 0.48, 33.37], [-5.12, 2.77, 33.04], [-3.77, 2.75, 30.66], [-5.12, 0.45, 31.14], [-6.5, 2.44, 42.83], [-7.86, 0.14, 42.58], [-6.49, 0.14, 40.29], [-7.87, 2.46, 40.53], [-6.49, 1.77, 37.99], [-7.86, 4.08, 37.99], [-6.49, 3.4, 35.62], [-7.86, 1.1, 35.62], [-6.51, 0.48, 33.37], [-7.87, 2.78, 33.04], [-6.47, 2.75, 30.66], [-7.87, 0.44, 31.03], [-1.01, 2.44, 42.83], [-2.38, 0.14, 42.58], [-1.01, 0.14, 40.29], [-2.38, 2.46, 40.53], [-1.01, 1.77, 37.99], [-2.38, 4.08, 37.99], [-1.01, 3.4, 35.62], [-2.38, 1.1, 35.62], [-1.01, 0.48, 33.35], [-2.37, 2.78, 33.04], [-1.01, 2.75, 30.42], [-2.38, 0.44, 31.03]], "relaxed_positions_A": [[-1.04, 4.13, 7.57], [-3.1, 2.27, 7.88], [-1.05, 4.58, 10.27], [-3.1, 1.81, 10.58], [-1.03, 2.87, 13.34], [-3.08, 0.09, 13.67], [-1.03, 2.39, 16.06], [-3.08, 0.56, 16.4], [-1.03, 4.04, 19.08], [-3.08, 2.22, 19.41], [-1.03, 4.52, 21.8], [-3.08, 1.74, 22.14], [-1.03, 3.22, 24.62], [-3.09, 0.31, 25.04], [-1.01, 2.7, 27.93], [-2.98, 0.5, 28.33], [-5.16, 4.13, 7.57], [-7.21, 2.27, 7.88], [-5.16, 4.58, 10.27], [-7.21, 1.81, 10.58], [-5.14, 2.87, 13.34], [-7.2, 0.09, 13.67], [-5.14, 2.39, 16.06], [-7.2, 0.56, 16.4], [-5.14, 4.04, 19.08], [-7.2, 2.22, 19.41], [-5.14, 4.52, 21.8], [-7.2, 1.74, 22.14], [-5.14, 3.25, 24.49], [-7.19, 0.31, 25.04], [-5.13, 2.7, 28.29], [-7.25, 0.5, 28.33], [-3.75, 2.51, 42.81], [-5.12, 0.2, 42.57], [-3.75, 0.2, 40.27], [-5.12, 2.52, 40.51], [-3.75, 1.84, 37.98], [-5.12, 4.14, 37.98], [-3.75, 3.47, 35.61], [-5.12, 1.16, 35.61], [-3.74, 0.47, 33.37], [-5.12, 2.76, 33.06], [-3.81, 2.77, 30.67], [-5.12, 0.47, 31.14], [-6.5, 2.51, 42.81], [-7.86, 0.2, 42.57], [-6.49, 0.2, 40.27], [-7.87, 2.52, 40.51], [-6.49, 1.84, 37.98], [-7.86, 4.14, 37.98], [-6.49, 3.47, 35.61], [-7.86, 1.16, 35.61], [-6.5, 0.47, 33.37], [-7.87, 2.77, 33.02], [-6.44, 2.77, 30.67], [-7.85, 0.45, 31.01], [-1.01, 2.51, 42.81], [-2.38, 0.2, 42.57], [-1.01, 0.2, 40.27], [-2.38, 2.52, 40.51], [-1.01, 1.84, 37.98], [-2.38, 4.14, 37.98], [-1.01, 3.47, 35.61], [-2.38, 1.16, 35.61], [-1.01, 0.48, 33.35], [-2.37, 2.77, 33.02], [-1.01, 2.75, 30.57], [-2.4, 0.45, 31.01]], "largest_force_eV_per_A": 0.067}, "run_times": ["structure search with the learned potential PET-MAD and D3 (68 atoms): 75 s on 16 vCPUs (Intel Xeon).", "r²SCAN+rVV10 potentials and edges of a bulk crystal in our DFT code (8 atoms): 18 s on 16 vCPUs (AMD EPYC).", "HSE06 band edges of a bulk crystal in our DFT code (8 atoms): 15 s on 16 vCPUs (AMD EPYC).", "r²SCAN+rVV10 relaxation of a slab in our DFT code, 3 runs (32 to 68 atoms): 34 to 344 s each on 16 vCPUs (AMD EPYC, Intel Xeon).", "r²SCAN+rVV10 single point of a slab in our DFT code, 3 runs (32 to 68 atoms): 38 to 223 s each on 16 vCPUs (Intel Xeon)."]}